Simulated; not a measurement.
{"formula": "BaIn2Te4", "space_group": "P4/nbm", "property": "lattice thermal conductivity", "of": {"temperature_K": 600}, "method": {"name": "the phonons' Boltzmann equation with three-phonon, four-phonon and isotope scattering, and wave-like tunnelling between branches, on forces from r²SCAN+rVV10", "program": "The DFT code, phono3py 4.13 and FourPhonon 1.3, with our own scripts for the force constants", "known_error": "In our test of r²SCAN near 300 K on 44 crystals that are bonded in three dimensions, it lay typically 13% above single crystals' measured values and 50% above polycrystals', and one in ten was off by a factor of 2."}, "notes": ["The crystal is taken as perfectly ordered, and any mixing of its elements on one kind of site, as in a solid solution, would usually lower the conductivity, and greatly if their masses differ widely.", "The conductivity is a mean over directions, for the perfect lattice as it is at 0 K, whether or not that survives to this temperature.", "The force constants were fitted to the forces in 72 randomly displaced supercells, with Born charges found by perturbation theory with r²SCAN.", "The strongest bonds set the cubic forces' share, which says little of a loosely held atom.", "The carriers' medians are weighted by the heat that each mode carries, and that of the free path needn't be the product of the other two. These medians follow whichever modes still carry the heat, so more scattering can raise them.", "Branches are counted from the lowest at each wavevector.", "The phonons' mesh has 729 wavevectors, and a listed mode's share of the heat is that of all its equivalent wavevectors together. The modes nearest Γ also stand for the longer waves that the mesh misses, so their shares, and those of the lowest frequencies, depend on the mesh. The four-phonon rates are sampled at random, so the lifetime and share of a mode that is scattered mostly that way can be far off.", "Tunnelling between branches is in the conductivity, and is left out of the shares of the heat and of the medians.", "An element's sites are numbered in the order in which the structure lists them.", "Wavevectors q are in the reciprocal axes of the conventional cell.", "The values leave out spin–orbit coupling.", "The remaining notes are on the crystal's structure and ground state.", "The gap in r²SCAN+rVV10 is typically 20 to 30% too narrow, by our tests.", "With spin–orbit coupling a gap in r²SCAN+rVV10 is usually too narrow, so it needn't be nearer the real one than the gap without."], "structure": {"origin_choice": 2, "cell": {"a": 8.568, "c": 7.141}, "sites": [["Ba", "2a", 0.25, 0.25, 0], ["In", "2c", 0.75, 0.25, 0], ["In", "2d", 0.75, 0.25, 0.5], ["Te", "8m", 0.0703, 0.9297, 0.25]], "relaxed_in": "r²SCAN+rVV10", "starting_structure": "a guess, made by putting other elements into another crystal's structure, and relaxing or resizing it with learned potentials"}, "values": {"conductivity_W_per_m_K": 0.8, "conductivity_by_axis_W_per_m_K": {"a": 0.66, "b": 0.66, "c": 1.1}, "isotopically_pure_conductivity_W_per_m_K": 0.8, "conductivity_in_100_nm_grains_W_per_m_K": 0.63, "conductivity_by_axis_within_one_100_nm_grain_W_per_m_K": {"a": 0.52, "b": 0.52, "c": 0.85}, "frequency_below_which_heat_is_carried_in_100_nm_grains_cm-1": {"50%": 30, "90%": 86}, "percent_of_heat_by_the_lowest_three_branches_in_100_nm_grains": 59, "lattice_thermal_diffusivity_mm2_per_s": 0.72, "isochoric_heat_capacity_MJ_per_m3_K": 1.1, "heat_carriers": {"median_free_path_nm": 18, "median_speed_km_per_s": 1.4, "median_lifetime_ps": 11, "percent_of_heat_capacity_that_carries_half_the_heat": 1.2}, "frequency_below_which_heat_is_carried_cm-1": {"50%": 25, "90%": 76}, "percent_of_heat_by_frequency_cm-1": {"0 to 20": 37, "20 to 40": 37, "40 to 60": 11, "60 to 80": 6, "80 to 100": 3, "100 to 120": 0, "120 to 140": 0, "140 to 160": 2, "over 160": 3}, "percent_of_heat_by_branch": {"1": 20, "2": 25, "3": 23, "4": 6, "5": 3, "6": 1, "7 to 42": 23}, "modes_that_carry_the_most_heat": [{"branch": 3, "at": "q = (1/9, 0, 1/9)", "equivalent_wavevectors": 8, "frequency_cm-1": 19, "speed_km_per_s": 2.9, "lifetime_ps": 24, "percent_of_heat": 3.9}, {"branch": 3, "at": "q = (1/9, 0, 0)", "equivalent_wavevectors": 4, "frequency_cm-1": 11, "speed_km_per_s": 2.6, "lifetime_ps": 50, "percent_of_heat": 3.5}, {"branch": 3, "at": "q = (0, 0, 1/9)", "equivalent_wavevectors": 2, "frequency_cm-1": 17, "speed_km_per_s": 3.2, "lifetime_ps": 50, "percent_of_heat": 3.5}, {"branch": 2, "at": "q = (1/9, 0, 1/9)", "equivalent_wavevectors": 8, "frequency_cm-1": 11, "speed_km_per_s": 1.7, "lifetime_ps": 50, "percent_of_heat": 2.9}, {"branch": 2, "at": "q = (1/9, 1/9, 1/9)", "equivalent_wavevectors": 8, "frequency_cm-1": 14, "speed_km_per_s": 1.6, "lifetime_ps": 46, "percent_of_heat": 2.2}, {"branch": 1, "at": "q = (1/9, 0, 0)", "equivalent_wavevectors": 4, "frequency_cm-1": 7, "speed_km_per_s": 1.5, "lifetime_ps": 92, "percent_of_heat": 2.2}, {"branch": 3, "at": "q = (1/9, 1/9, 1/9)", "equivalent_wavevectors": 8, "frequency_cm-1": 22, "speed_km_per_s": 2.6, "lifetime_ps": 16, "percent_of_heat": 2.0}, {"branch": 2, "at": "q = (2/9, 1/9, 1/9)", "equivalent_wavevectors": 16, "frequency_cm-1": 18, "speed_km_per_s": 1.5, "lifetime_ps": 24, "percent_of_heat": 1.6}], "heat_capacity_weighted_anharmonic_linewidth_percent_of_frequency": 4.0, "cubic_forces_at_classical_thermal_displacements_percent_of_harmonic": 29, "four_phonon_percent_of_heat_carrying_phonons_scattering": 16, "tunnelling_percent_of_conductivity": 12}, "ground_state": {"method": "r²SCAN+rVV10", "program": "dft", "energy_above_hull_meV_per_atom": 0, "magnetic_order": "none"}, "notes_on_the_results": {"notes": ["The conductivity would be 19% higher without four-phonon scattering, and 1% lower in the relaxation-time approximation.", "Our own correction for the longest sound waves, which phono3py's mesh samples poorly, gives 10% of the conductivity.", "The grains' walls are taken to scatter every phonon. The conductivity in grains includes 0.10 W/(m K) of tunnelling, which was calculated again with the walls' scattering added to the modes' widths. The values by axis within one grain include tunnelling.", "Tunnelling isn't calculated again for the mean values without four-phonon scattering and with one isotope of each element, but is held at 0.09 W/(m K).", "By the fitted force constants, the lowest optical mode at Γ is 31 cm⁻¹, with 58% of its kinetic energy on Ba and 42% on Te; and the lowest mode of the waves that double the cell, at A, is 26 cm⁻¹, with 48% of its kinetic energy on Te, 31% on Ba and 21% on In (19% on In2). Under 40 cm⁻¹ the fit can be off by tens of cm⁻¹, and can hide a weak instability. A mode can be low because its atoms are heavy, so these shares needn't show which atom is held most loosely.", "A separate calculation of its harmonic spectrum, by frozen waves, found no imaginary mode at its own wavevectors."]}, "run_times": {"this_property": ["Drawing of randomly displaced supercells: 1 s on 4 vCPUs (AMD EPYC).", "r²SCAN+rVV10 single point, 76 runs: from 8 s (42 atoms, 4 k-points) to 58 s (70 atoms, 4 k-points) on 16 vCPUs, summing to 24 min.", "r²SCAN DFPT permittivity and Born charges with their ground state (14 atoms, 54 k-points, further k-points of its own for the field's response): 55 s on 16 vCPUs (AMD EPYC).", "phono3py and FourPhonon, phonon Boltzmann transport with three-phonon scattering and randomly sampled four-phonon processes, after a fit of force constants to given forces (14 atoms, 729 three-phonon q-points): 4.4 min on 16 vCPUs (AMD EPYC).", "Together these used 7.9 vCPU-hours."]}}